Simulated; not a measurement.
{"formula": "Ba5PtSb2", "space_group": "Pnma", "property": "orbital make-up of the electronic states", "method": {"name": "r²SCAN+rVV10, with Löwdin's projections of the states", "program": "our DFT code", "known_error": "In our tests on 61 crystals, our DFT code and VASP agreed within 0.05 eV on a centre and 1 point on a share nine times in ten, but another choice of orbitals often changes a share by 10 to 60% of itself, and typically moves a centre by 0.1 eV, or by 0.3 for an early metal's d and 0.7 for a metal's p."}, "notes": ["Our DFT code projects the states on free atoms' orbitals, made orthogonal by Löwdin's method, and our own script averages over energy, so counts and shares are approximate.", "The values leave out spin–orbit coupling."], "caution": "Some of these results are doubtful; see the notes after them.", "values": {"filled_shells": null, "shares_at_the_fermi_level_percent": null}, "structure": {"cell": {"a": 13.669, "b": 10.268, "c": 8.851}, "sites": [["Ba", "4c", 0.0013, 0.25, 0.04], ["Ba", "4c", 0.199, 0.25, 0.6277], ["Ba", "4c", 0.2924, 0.25, 0.1471], ["Ba", "8d", 0.0751, 0.5233, 0.3102], ["Pt", "4c", 0.0113, 0.25, 0.4373], ["Sb", "8d", 0.1684, 0.0058, 0.9207]], "relaxed_in": "r²SCAN+rVV10", "starting_structure": "a guess, made by putting other elements into another crystal's structure, and relaxing or resizing it with learned potentials"}, "ground_state": {"method": "r²SCAN+rVV10", "program": "our DFT code", "energy_above_hull_meV_per_atom": 0, "magnetic_order": "ferromagnetic", "kind_of_order_is_decided_in_this_method": false}, "notes_on_the_results": {"notes": ["A run for this analysis departs from the ground state's: a moment differs by 0.26 μB. So one of the two isn't converged, or they are in different states. For that reason its figures, which follow, don't count as the crystal's values. Filled states per atom, of the shells that this analysis covers, with their centre, and in brackets their mean energies around the 10% and the 90% mark: Ba 5p, 6.0 electrons at −14.37 eV (−14.79 to −14.10); Pt 5d, 9.5 electrons at −3.20 eV (−3.37 to −2.99); Sb 5s, 1.8 electrons at −8.78 eV (−8.98 to −8.54); Sb 5p, 4.9 electrons at −1.99 eV (−2.73 to −1.40). Energies are from the Fermi level, and states are counted down to −12 eV, or −17 for Ba 5p, Sb 5s and Sb 5p. A shell may have gaps between its marks, and a little weight in a distant band can pull either one far out.", "A run for this analysis departs from the ground state's: a moment differs by 0.26 μB. So one of the two isn't converged, or they are in different states. For that reason its figures, which follow, don't count as the crystal's values. States at the Fermi level, per eV and per atom of each element: Ba 5d 0.577, Pt 5d 0.067, Sb 5s 0.007 and Sb 5p 0.114. So the states there are 72% Ba 5d, 2% Pt 5d, 6% Sb 5p and 21% in other orbitals. The d shell of Ba is wide enough to take in part of its neighbours' states, so its share can be too high. All the states, of both spins, per eV and atom: 0.504 at the Fermi level. Below it they average 0.348 over 0.3 eV and 0.292 over 1.5 eV, and above it 0.872 and 0.974. Within 1.5 eV of the Fermi level, and averaged over about 0.1 eV, that density is highest (1.44) at +1.05 eV. It is lowest (0.027) at −1.05 eV.", "The remaining notes are on the crystal's structure and ground state.", "The magnetic order is undecided, since the lowest states are too close to rank with confidence. DFT often gives a metal weak moments that the real one lacks, so this one's may not be real."]}, "run_times": {"this_property": ["Our DFT code, r²SCAN+rVV10 single point with density of states, 4 runs (32 atoms, 280-point k-mesh for the density of states, spin-polarised): from 20 min (48 k-points) to 50 min (144 k-points) on 16 vCPUs (Intel Xeon), summing to 1.9 h.", "Of these, the runs added for the analysis of the shells (methods run: r²SCAN+rVV10) used 20 vCPU-hours.", "Of these, the runs added for the analysis of the Fermi level (methods run: r²SCAN+rVV10) used 12 vCPU-hours.", "A calculation may also rest on runs that weren't added for it."]}}